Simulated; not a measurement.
{"series": "Thermal ALD on Ni(111) with N2H4", "what_changes": "the metal's precursor", "about": "These values are gathered from the members' own records, and the series may have further members that aren't given here. A pair of members is compared in the methods that have both. The methods disagree on it if two put it in opposite orders, each by more than any stated margin, and it's otherwise too close to tell if one is within that margin. Signs are counted likewise. A percentage is null where the mean size is within the margin. Agreement between methods doesn't show that they're right.", "quantities": [{"quantity": "the lowest temperature at which the film grows, limited or not, in K", "methods_and_checks": ["Our own mean-field simulations of thermal ALD on one face of the film, every 25 °C from 50 to 650 °C, with rate constants from plane-wave DFT: rev-vdW-DF2's structures and vibrations, and each functional's single points. Doses are 10 Pa of the precursor for 2 s and 100 Pa of each co-reactant for 10 s. optB88-vdW is close kin to rev-vdW-DF2, and RPBE has no dispersion, which can give a molecule a false barrier to landing. The model has only the film's own surface and buries free carbon only where a quantity says so, so it can miss the decomposition that ends a real window. It assumes that by-products never return, so that an uphill cycle can run, that a dose of Si or B limits itself, and that just one layer of a compound film can react in a cycle, and mixes freely. It also assumes that H and a co-reactant's own species don't crowd the precursor's, though in DFT's layers they do. Many windows rest on that, so a note gives rev-vdW-DF2's value with shared crowding where it differs. Each cycle has its own list of steps, whose choice can change a carbon-bearing precursor's growth hundreds of times, and decide whether there is any. A full layer can jam, since a step's products need their whole size in it, which can give a false lack of growth. Growth can be very sensitive to those sizes: making one residue 7% smaller cut one cycle's a hundredfold, and giving fragments that differ only in H their own sizes, in place of one, moved some onsets by over 200 K, in several functionals alike. Growth counts as the film's where it's near its composition, the precursor doesn't go on depositing with its residues, and no one foreign solid stays favoured, with over one atom a nm² of its foreign elements on the face, through all the doses (in unlimited growth, the precursor's) of the last cycle, or of most of the last ones where they swing. One usually is after some dose, so a real film may be impure. Growth doesn't count as self-limited where a longer dose of the precursor, or of a co-reactant with Al or Zn, was found to raise the deposit steeply, to several layers. All four functionals put every checked deposition from a halide, a carbonyl or RuO4 too far uphill, by about half of its enthalpy's mean size, so a lack of growth, or etching, may be false even where they agree. This model missed our pass mark against published processes (70% of each outcome right, and temperatures within 50 K, better than guessing their median and 75% in order). So did an earlier version, whose cases guided its changes. It ran at its own doses, on flat faces, and is fitted to no case, but wasn't built blind to any. Growth counted, self-limited or not, at any temperature that the paper tried, unless one foreign solid stayed favoured. The figures are rev-vdW-DF2's. Its new cases are too few for a pass. Of 6 processes that grew the metal, it grew it in 3, but all of those are just old cases with one more dose. In 6 that grew an oxide or a nitride, it grew no metal, but nothing else either. For 7 precursors, its temperatures of decomposition were a mean 219 K from the published ones (42% of the absolute temperature; +162 K with its sign), or 120 K (23%; +40 K) if their carbon can become graphite, against 85 K for guessing their median. Many of the published ones are only upper bounds, and one is disputed. On the old cases, which are no test of the changes, it grew the metal in 19 of the 24 that did (RPBE in 4, and rev-vdW-DF2 in 2 if every adsorbate crowds every other), and wrongly in 3 of the 11 that didn't. It was off by 78 K (16%; +58 K) in 18 lowest reported temperatures of growth, against 47 K for guessing, and by 267 K (50%; +255 K) in 8 of decomposition, or 126 K (24%; +37 K) with graphite, against 86 K. Temperatures outside 50 to 650 °C count as those ends, and without graphite 9 of the 15 precursors didn't decompose below 650 °C. Most of the processes that grew the metal burn the ligands of Ru, Rh or Ir, and none confirms the model's growth from a chloride, or of a silicide or an aluminide. The model also missed our pass mark on published processes for Co, Cu, Ni, Pt, W and four nitrides, with no silicide or aluminide among them. They were listed beforehand, but the model was then changed after runs on closely related cycles, and a few weren't calculated. In rev-vdW-DF2 it grew the metal in 13 of 15 that did (7 if every adsorbate crowds every other, and 4 in RPBE), though two of those were only a Cu precursor's own decomposition. The count stayed at 13 until more of nitrogen's steps were added, which made it 14, but that came after these results had been seen, so the gain is no test. It grew the metal in just 2 of 12 more that had been set aside as poorer tests. It grew a conducting nitride in 2 of 10 that did, and only from 450 °C. Of 28 that gave an oxide, another nitride or nothing, it wrongly grew the conductor in 11 (4 with that crowding), and nothing in 14. With O₂ or O₃ as the only co-reactant, all 12 processes of Co, Cu, Ni and W really gave oxides, but it gave the metal in 7. It was off by a mean 122 K (23% of the absolute temperature; +89 K with its sign) in 11 lowest reported temperatures of growth, most of all on the nitrides, against 79 K for guessing their median. In 11 temperatures of decomposition, many only bounds and none on Cu or Ni, it was off by 264 K (51%; +264 K), or 135 K (26%; +84 K) with graphite, against 66 K. Those figures count as 650 °C the 2 that didn't grow below that, and the 7 that didn't decompose (1 with graphite)."], "members": [{"member": "Ni(CH2CHCH2)2", "note": "None up to 923 K in rev-vdW-DF2 and optB88-vdW. The cycles already deposit from 498 K in rev-vdW-DF2 (solid C), 523 K in r²SCAN+rVV10 (solid C) and 473 K in optB88-vdW (solid C), and only the favouring of that solid keeps this from counting. How much of it would form wasn't calculated. The precursor's carbon has no sink in the model's main runs, so any that stays shuts the face, and limits the growth by assumption. A lack of deposition by the precursor alone, or a window's upper end, is therefore no sign that it's stable. In the other limit, if its carbon can also become graphite with no barrier, which may be too easy, the precursor alone first goes on depositing at 150 °C in rev-vdW-DF2. Only bare C atoms and chains become graphite, so any other fragments can jam the face, and delay that by over 100 K. Near or below the simulated amounts of N*, DFT's layers rebuild the face or react, so their saturation is unsure, and a real face may go on reacting.", "r²SCAN+rVV10": 573.0, "RPBE": 873.0}, {"member": "Ni(CH2CHCH2)Cp", "note": "None up to 923 K in RPBE. With shared crowding, 698 K. The cycles already deposit from 548 K in rev-vdW-DF2 (solid C), 573 K in r²SCAN+rVV10 (solid C) and 548 K in optB88-vdW (solid C), and only the favouring of that solid keeps this from counting. How much of it would form wasn't calculated. At 350 °C rev-vdW-DF2 favours solid C after Ni(CH2CHCH2)Cp, by 1.00 eV an atom; and Ni3N (which is unstable to its elements at 300 °C, and so stands for an impure film) after N2H4, by 0.10 eV an atom. The model keeps such atoms on top, for another dose to remove, so a real film may be less pure, or that solid. The precursor's carbon has no sink in the model's main runs, so any that stays shuts the face, and limits the growth by assumption. A lack of deposition by the precursor alone, or a window's upper end, is therefore no sign that it's stable. In the other limit, if its carbon can also become graphite with no barrier, which may be too easy, the precursor alone first goes on depositing at 300 °C in rev-vdW-DF2. Only bare C atoms and chains become graphite, so any other fragments can jam the face, and delay that by over 100 K. Near or below the simulated amounts of N*, DFT's layers rebuild the face or react, so their saturation is unsure, and a real face may go on reacting.", "rev-vdW-DF2": 573.0, "r²SCAN+rVV10": 623.0, "optB88-vdW": 598.0}, {"member": "Ni(CO)4", "note": "Perhaps lower in RPBE. With shared crowding, 523 K. The cycles already deposit from 348 K in rev-vdW-DF2 (solid Ni3N), 348 K in r²SCAN+rVV10 (solid Ni3N) and 348 K in optB88-vdW (solid Ni3N), and only the favouring of that solid keeps this from counting. How much of it would form wasn't calculated. With no Hubbard U, rev-vdW-DF2 forms NiO from its elements with a static energy of -1.50 eV, 40% less in size than r²SCAN+rVV10's -2.51, so it may miss an oxide. The precursor's carbon has no sink in the model's main runs, so any that stays shuts the face, and limits the growth by assumption. A lack of deposition by the precursor alone, or a window's upper end, is therefore no sign that it's stable. In the other limit, if its carbon can also become graphite with no barrier, which may be too easy, the precursor alone first goes on depositing at 75 °C in rev-vdW-DF2. Only bare C atoms and chains become graphite, so any other fragments can jam the face, and delay that by over 100 K. Near or below the simulated amounts of N*, DFT's layers rebuild the face or react, so their saturation is unsure, and a real face may go on reacting.", "rev-vdW-DF2": 573.0, "r²SCAN+rVV10": 523.0, "optB88-vdW": 598.0, "RPBE": 323.0}, {"member": "Ni(EtCp)2", "note": "None up to 923 K in RPBE. With shared crowding, 748 K. The cycles already deposit from 623 K in r²SCAN+rVV10 (solid C) and 623 K in optB88-vdW (solid C), and only the favouring of that solid keeps this from counting. How much of it would form wasn't calculated. At 375 °C rev-vdW-DF2 favours solid C after Ni(EtCp)2, by 0.97 eV an atom; and Ni3N (which is unstable to its elements at 300 °C, and so stands for an impure film) after N2H4, by 0.10 eV an atom. The model keeps such atoms on top, for another dose to remove, so a real film may be less pure, or that solid. The precursor's carbon has no sink in the model's main runs, so any that stays shuts the face, and limits the growth by assumption. A lack of deposition by the precursor alone, or a window's upper end, is therefore no sign that it's stable. In the other limit, if its carbon can also become graphite with no barrier, which may be too easy, the precursor alone first goes on depositing at 350 °C in rev-vdW-DF2. Only bare C atoms and chains become graphite, so any other fragments can jam the face, and delay that by over 100 K. Near or below the simulated amounts of N*, DFT's layers rebuild the face or react, so their saturation is unsure, and a real face may go on reacting.", "rev-vdW-DF2": 623.0, "r²SCAN+rVV10": 673.0, "optB88-vdW": 673.0}, {"member": "Ni(Me-amd)2", "note": "None up to 923 K in RPBE. With shared crowding, 648 K. The cycles already deposit from 548 K in rev-vdW-DF2 (solid C), 573 K in r²SCAN+rVV10 (solid C) and 573 K in optB88-vdW (solid C), and only the favouring of that solid keeps this from counting. How much of it would form wasn't calculated. At 375 °C rev-vdW-DF2 favours solid C after Ni(Me-amd)2, by 0.99 eV an atom; and Ni3N (which is unstable to its elements at 300 °C, and so stands for an impure film) after N2H4, by 0.10 eV an atom. The model keeps such atoms on top, for another dose to remove, so a real film may be less pure, or that solid. The precursor's carbon has no sink in the model's main runs, so any that stays shuts the face, and limits the growth by assumption. A lack of deposition by the precursor alone, or a window's upper end, is therefore no sign that it's stable. In the other limit, if its carbon can also become graphite with no barrier, which may be too easy, the precursor alone first goes on depositing at 300 °C in rev-vdW-DF2. Only bare C atoms and chains become graphite, so any other fragments can jam the face, and delay that by over 100 K. Near or below the simulated amounts of N*, DFT's layers rebuild the face or react, so their saturation is unsure, and a real face may go on reacting.", "rev-vdW-DF2": 598.0, "r²SCAN+rVV10": 623.0, "optB88-vdW": 623.0}, {"member": "Ni(acac)2", "note": "None up to 923 K in RPBE. With shared crowding, 623 K. The cycles already deposit from 498 K in rev-vdW-DF2 (solid C), 548 K in r²SCAN+rVV10 (solid C) and 498 K in optB88-vdW (solid C), and only the favouring of that solid keeps this from counting. How much of it would form wasn't calculated. At 350 °C rev-vdW-DF2 favours solid C after Ni(acac)2, by 0.96 eV an atom; and Ni3N (which is unstable to its elements at 300 °C, and so stands for an impure film) after N2H4, by 0.10 eV an atom. The model keeps such atoms on top, for another dose to remove, so a real film may be less pure, or that solid. With no Hubbard U, rev-vdW-DF2 forms NiO from its elements with a static energy of -1.50 eV, 40% less in size than r²SCAN+rVV10's -2.51, so it may miss an oxide. The precursor's carbon has no sink in the model's main runs, so any that stays shuts the face, and limits the growth by assumption. A lack of deposition by the precursor alone, or a window's upper end, is therefore no sign that it's stable. In the other limit, if its carbon can also become graphite with no barrier, which may be too easy, the precursor alone first goes on depositing at 225 °C in rev-vdW-DF2. Only bare C atoms and chains become graphite, so any other fragments can jam the face, and delay that by over 100 K. Near or below the simulated amounts of N*, DFT's layers rebuild the face or react, so their saturation is unsure, and a real face may go on reacting.", "rev-vdW-DF2": 573.0, "r²SCAN+rVV10": 573.0, "optB88-vdW": 573.0}, {"member": "Ni(dmap)2", "note": "None up to 923 K in RPBE. With shared crowding, none. The cycles already deposit from 398 K in rev-vdW-DF2 (solid C), 448 K in r²SCAN+rVV10 (solid C) and 398 K in optB88-vdW (solid C), and only the favouring of that solid keeps this from counting. How much of it would form wasn't calculated. At 325 °C rev-vdW-DF2 favours solid C after Ni(dmap)2, by 0.93 eV an atom; and Ni3N (which is unstable to its elements at 300 °C, and so stands for an impure film) after N2H4, by 0.11 eV an atom. The model keeps such atoms on top, for another dose to remove, so a real film may be less pure, or that solid. With no Hubbard U, rev-vdW-DF2 forms NiO from its elements with a static energy of -1.50 eV, 40% less in size than r²SCAN+rVV10's -2.51, so it may miss an oxide. The precursor's carbon has no sink in the model's main runs, so any that stays shuts the face, and limits the growth by assumption. A lack of deposition by the precursor alone, or a window's upper end, is therefore no sign that it's stable. In the other limit, if its carbon can also become graphite with no barrier, which may be too easy, the precursor alone first goes on depositing at 150 °C in rev-vdW-DF2. Only bare C atoms and chains become graphite, so any other fragments can jam the face, and delay that by over 100 K. Growth counts as self-limited at 300 to 325 °C in rev-vdW-DF2, but may not be saturated, since at up to 100 K less the deposit rises steeply with a longer dose. Near or below the simulated amounts of N*, DFT's layers rebuild the face or react, so their saturation is unsure, and a real face may go on reacting.", "rev-vdW-DF2": 573.0, "r²SCAN+rVV10": 523.0, "optB88-vdW": 573.0}, {"member": "Ni(iPr-dad)2", "note": "None up to 923 K in RPBE. With shared crowding, 623 K. The cycles already deposit from 473 K in rev-vdW-DF2 (solid C), 498 K in r²SCAN+rVV10 (solid C) and 473 K in optB88-vdW (solid C), and only the favouring of that solid keeps this from counting. How much of it would form wasn't calculated. At 350 °C rev-vdW-DF2 favours solid C after Ni(iPr-dad)2, by 0.97 eV an atom; and Ni3N (which is unstable to its elements at 300 °C, and so stands for an impure film) after N2H4, by 0.10 eV an atom. The model keeps such atoms on top, for another dose to remove, so a real film may be less pure, or that solid. The precursor's carbon has no sink in the model's main runs, so any that stays shuts the face, and limits the growth by assumption. A lack of deposition by the precursor alone, or a window's upper end, is therefore no sign that it's stable. In the other limit, if its carbon can also become graphite with no barrier, which may be too easy, the precursor alone first goes on depositing at 200 °C in rev-vdW-DF2. Only bare C atoms and chains become graphite, so any other fragments can jam the face, and delay that by over 100 K. At 200 °C in rev-vdW-DF2 the cycles don't settle, but swing, and their mean is given. Such swings need the model's uniform layer, and may not be real. Near or below the simulated amounts of N*, DFT's layers rebuild the face or react, so their saturation is unsure, and a real face may go on reacting.", "rev-vdW-DF2": 573.0, "r²SCAN+rVV10": 573.0, "optB88-vdW": 573.0}, {"member": "Ni(tmeda)Cl2", "note": "With shared crowding, 598 K. The cycles already deposit from 523 K in rev-vdW-DF2 (solid Ni3N), 523 K in optB88-vdW (solid Ni3N) and 573 K in RPBE (solid C), and only the favouring of that solid keeps this from counting. How much of it would form wasn't calculated. At 350 °C rev-vdW-DF2 favours solid Ni3N (which is unstable to its elements at 300 °C, and so stands for an impure film) after N2H4, by 0.10 eV an atom. The model keeps such atoms on top, for another dose to remove, so a real film may be less pure, or that solid. The precursor's carbon has no sink in the model's main runs, so any that stays shuts the face, and limits the growth by assumption. A lack of deposition by the precursor alone, or a window's upper end, is therefore no sign that it's stable. In the other limit, if its carbon can also become graphite with no barrier, which may be too easy, the precursor alone first goes on depositing at 500 °C in rev-vdW-DF2. Only bare C atoms and chains become graphite, so any other fragments can jam the face, and delay that by over 100 K. Each functional takes free Ni(tmeda)Cl2 at its own lowest spin, with 0 unpaired electrons in rev-vdW-DF2, but 2 in r²SCAN+rVV10 and 2 in RPBE. On the face they all began from rev-vdW-DF2's spin, so one that favours another may bind it too weakly, by up to several tenths of an eV. Near or below the simulated amounts of N*, DFT's layers rebuild the face or react, so their saturation is unsure, and a real face may go on reacting.", "rev-vdW-DF2": 573.0, "r²SCAN+rVV10": 598.0, "optB88-vdW": 598.0, "RPBE": 598.0}, {"member": "NiCl2", "note": "With shared crowding, 548 K. The cycles already deposit from 498 K in rev-vdW-DF2 (solid Ni3N), 498 K in r²SCAN+rVV10 (solid Ni3N) and 498 K in optB88-vdW (solid Ni3N), and only the favouring of that solid keeps this from counting. How much of it would form wasn't calculated. At 325 °C rev-vdW-DF2 favours solid Ni3N (which is unstable to its elements at 300 °C, and so stands for an impure film) after N2H4, by 0.11 eV an atom. The model keeps such atoms on top, for another dose to remove, so a real film may be less pure, or that solid. For this halide the functionals may err downhill. rev-vdW-DF2's enthalpy of NiCl2(g) → Ni(s) + Cl2(g) at 25 °C is 0.29 eV, 63% under CCSD(T)'s 0.78 (which uses the metal's measured sublimation), and optB88-vdW's is near it. So their growth, above all by the precursor alone, may be false or begin too cold. In rev-vdW-DF2 NiCl2's dose is over 10,000 times its vapour pressure at 50 to 275 °C, so it would probably just condense there. The model doesn't let it, so any growth there may be false. Near or below the simulated amounts of N*, DFT's layers rebuild the face or react, so their saturation is unsure, and a real face may go on reacting.", "rev-vdW-DF2": 573.0, "r²SCAN+rVV10": 523.0, "optB88-vdW": 598.0, "RPBE": 573.0}, {"member": "NiCp(NO)", "note": "With shared crowding, 698 K. The cycles already deposit from 573 K in r²SCAN+rVV10 (solid C), 573 K in optB88-vdW (solid Ni3N) and 573 K in RPBE (solid C), and only the favouring of that solid keeps this from counting. How much of it would form wasn't calculated. At 350 °C rev-vdW-DF2 favours solid C after NiCp(NO), by 1.04 eV an atom; and Ni3N (which is unstable to its elements at 300 °C, and so stands for an impure film) after N2H4, by 0.10 eV an atom. The model keeps such atoms on top, for another dose to remove, so a real film may be less pure, or that solid. With no Hubbard U, rev-vdW-DF2 forms NiO from its elements with a static energy of -1.50 eV, 40% less in size than r²SCAN+rVV10's -2.51, so it may miss an oxide. The precursor's carbon has no sink in the model's main runs, so any that stays shuts the face, and limits the growth by assumption. A lack of deposition by the precursor alone, or a window's upper end, is therefore no sign that it's stable. In the other limit, if its carbon can also become graphite with no barrier, which may be too easy, the precursor alone first goes on depositing at 300 °C in rev-vdW-DF2. Only bare C atoms and chains become graphite, so any other fragments can jam the face, and delay that by over 100 K. Near or below the simulated amounts of N*, DFT's layers rebuild the face or react, so their saturation is unsure, and a real face may go on reacting.", "rev-vdW-DF2": 573.0, "r²SCAN+rVV10": 623.0, "optB88-vdW": 598.0, "RPBE": 598.0}, {"member": "NiCp2", "note": "None up to 923 K in RPBE. With shared crowding, 698 K. The cycles already deposit from 548 K in rev-vdW-DF2 (solid C), 573 K in r²SCAN+rVV10 (solid C) and 573 K in optB88-vdW (solid Ni3N), and only the favouring of that solid keeps this from counting. How much of it would form wasn't calculated. At 350 °C rev-vdW-DF2 favours solid C after NiCp2, by 1.05 eV an atom; and Ni3N (which is unstable to its elements at 300 °C, and so stands for an impure film) after N2H4, by 0.10 eV an atom. The model keeps such atoms on top, for another dose to remove, so a real film may be less pure, or that solid. The precursor's carbon has no sink in the model's main runs, so any that stays shuts the face, and limits the growth by assumption. A lack of deposition by the precursor alone, or a window's upper end, is therefore no sign that it's stable. In the other limit, if its carbon can also become graphite with no barrier, which may be too easy, the precursor alone first goes on depositing at 275 °C in rev-vdW-DF2. Only bare C atoms and chains become graphite, so any other fragments can jam the face, and delay that by over 100 K. Near or below the simulated amounts of N*, DFT's layers rebuild the face or react, so their saturation is unsure, and a real face may go on reacting.", "rev-vdW-DF2": 573.0, "r²SCAN+rVV10": 623.0, "optB88-vdW": 598.0}], "agreement": {"margin": 25.0, "all methods but RPBE": {"on_each_member's_sign": {"agree": 11, "disagree": 0}, "on_each_pair's_order": {"agree": 9, "disagree": 0, "too_close_to_tell": 46}}, "all methods": {"on_each_member's_sign": {"agree": 12, "disagree": 0}, "on_each_pair's_order": {"agree": 11, "disagree": 1, "too_close_to_tell": 47}}, "rev-vdW-DF2 against r²SCAN+rVV10": {"on_each_member's_sign": {"agree": 11, "disagree": 0}, "on_each_pair's_order": {"agree": 9, "disagree": 0, "too_close_to_tell": 46}, "mean_difference": -9.09, "mean_absolute_difference_as_percent_of_the_mean_size": 6.2, "mean_absolute_difference_in_changes_between_members_as_percent_of_their_mean_size": 82.8}, "optB88-vdW against r²SCAN+rVV10": {"on_each_member's_sign": {"agree": 11, "disagree": 0}, "on_each_pair's_order": {"agree": 13, "disagree": 0, "too_close_to_tell": 42}, "mean_difference": 11.4, "mean_absolute_difference_as_percent_of_the_mean_size": 4.2, "mean_absolute_difference_in_changes_between_members_as_percent_of_their_mean_size": 70.3}, "RPBE against r²SCAN+rVV10": {"on_each_member's_sign": {"agree": 5, "disagree": 0}, "on_each_pair's_order": {"agree": 4, "disagree": 1, "too_close_to_tell": 5}, "mean_difference": 25.0, "mean_absolute_difference_as_percent_of_the_mean_size": 20.2, "mean_absolute_difference_in_changes_between_members_as_percent_of_their_mean_size": 390.9}}}, {"quantity": "the lowest temperature at which the precursor by itself goes on depositing its metal, or a carbide, nitride, oxide or phosphide of it, in K", "methods_and_checks": ["Our own mean-field simulations of thermal ALD on one face of the film, every 25 °C from 50 to 650 °C, with rate constants from plane-wave DFT: rev-vdW-DF2's structures and vibrations, and each functional's single points. Doses are 10 Pa of the precursor for 2 s and 100 Pa of each co-reactant for 10 s. optB88-vdW is close kin to rev-vdW-DF2, and RPBE has no dispersion, which can give a molecule a false barrier to landing. The model has only the film's own surface and buries free carbon only where a quantity says so, so it can miss the decomposition that ends a real window. It assumes that by-products never return, so that an uphill cycle can run, that a dose of Si or B limits itself, and that just one layer of a compound film can react in a cycle, and mixes freely. It also assumes that H and a co-reactant's own species don't crowd the precursor's, though in DFT's layers they do. Many windows rest on that, so a note gives rev-vdW-DF2's value with shared crowding where it differs. Each cycle has its own list of steps, whose choice can change a carbon-bearing precursor's growth hundreds of times, and decide whether there is any. A full layer can jam, since a step's products need their whole size in it, which can give a false lack of growth. Growth can be very sensitive to those sizes: making one residue 7% smaller cut one cycle's a hundredfold, and giving fragments that differ only in H their own sizes, in place of one, moved some onsets by over 200 K, in several functionals alike. Growth counts as the film's where it's near its composition, the precursor doesn't go on depositing with its residues, and no one foreign solid stays favoured, with over one atom a nm² of its foreign elements on the face, through all the doses (in unlimited growth, the precursor's) of the last cycle, or of most of the last ones where they swing. One usually is after some dose, so a real film may be impure. Growth doesn't count as self-limited where a longer dose of the precursor, or of a co-reactant with Al or Zn, was found to raise the deposit steeply, to several layers. All four functionals put every checked deposition from a halide, a carbonyl or RuO4 too far uphill, by about half of its enthalpy's mean size, so a lack of growth, or etching, may be false even where they agree. This model missed our pass mark against published processes (70% of each outcome right, and temperatures within 50 K, better than guessing their median and 75% in order). So did an earlier version, whose cases guided its changes. It ran at its own doses, on flat faces, and is fitted to no case, but wasn't built blind to any. Growth counted, self-limited or not, at any temperature that the paper tried, unless one foreign solid stayed favoured. The figures are rev-vdW-DF2's. Its new cases are too few for a pass. Of 6 processes that grew the metal, it grew it in 3, but all of those are just old cases with one more dose. In 6 that grew an oxide or a nitride, it grew no metal, but nothing else either. For 7 precursors, its temperatures of decomposition were a mean 219 K from the published ones (42% of the absolute temperature; +162 K with its sign), or 120 K (23%; +40 K) if their carbon can become graphite, against 85 K for guessing their median. Many of the published ones are only upper bounds, and one is disputed. On the old cases, which are no test of the changes, it grew the metal in 19 of the 24 that did (RPBE in 4, and rev-vdW-DF2 in 2 if every adsorbate crowds every other), and wrongly in 3 of the 11 that didn't. It was off by 78 K (16%; +58 K) in 18 lowest reported temperatures of growth, against 47 K for guessing, and by 267 K (50%; +255 K) in 8 of decomposition, or 126 K (24%; +37 K) with graphite, against 86 K. Temperatures outside 50 to 650 °C count as those ends, and without graphite 9 of the 15 precursors didn't decompose below 650 °C. Most of the processes that grew the metal burn the ligands of Ru, Rh or Ir, and none confirms the model's growth from a chloride, or of a silicide or an aluminide. The model also missed our pass mark on published processes for Co, Cu, Ni, Pt, W and four nitrides, with no silicide or aluminide among them. They were listed beforehand, but the model was then changed after runs on closely related cycles, and a few weren't calculated. In rev-vdW-DF2 it grew the metal in 13 of 15 that did (7 if every adsorbate crowds every other, and 4 in RPBE), though two of those were only a Cu precursor's own decomposition. The count stayed at 13 until more of nitrogen's steps were added, which made it 14, but that came after these results had been seen, so the gain is no test. It grew the metal in just 2 of 12 more that had been set aside as poorer tests. It grew a conducting nitride in 2 of 10 that did, and only from 450 °C. Of 28 that gave an oxide, another nitride or nothing, it wrongly grew the conductor in 11 (4 with that crowding), and nothing in 14. With O₂ or O₃ as the only co-reactant, all 12 processes of Co, Cu, Ni and W really gave oxides, but it gave the metal in 7. It was off by a mean 122 K (23% of the absolute temperature; +89 K with its sign) in 11 lowest reported temperatures of growth, most of all on the nitrides, against 79 K for guessing their median. In 11 temperatures of decomposition, many only bounds and none on Cu or Ni, it was off by 264 K (51%; +264 K), or 135 K (26%; +84 K) with graphite, against 66 K. Those figures count as 650 °C the 2 that didn't grow below that, and the 7 that didn't decompose (1 with graphite)."], "members": [{"member": "Ni(CH2CHCH2)2", "note": "No temperature can be given in RPBE. With shared crowding, 473 K. The precursor's carbon has no sink in the model's main runs, so any that stays shuts the face, and limits the growth by assumption. A lack of deposition by the precursor alone, or a window's upper end, is therefore no sign that it's stable. In the other limit, if its carbon can also become graphite with no barrier, which may be too easy, the precursor alone first goes on depositing at 150 °C in rev-vdW-DF2. Only bare C atoms and chains become graphite, so any other fragments can jam the face, and delay that by over 100 K.", "rev-vdW-DF2": 498.0, "r²SCAN+rVV10": 573.0, "optB88-vdW": 473.0}, {"member": "Ni(CH2CHCH2)Cp", "note": "No temperature can be given in RPBE. With shared crowding, 798 K. The precursor's carbon has no sink in the model's main runs, so any that stays shuts the face, and limits the growth by assumption. A lack of deposition by the precursor alone, or a window's upper end, is therefore no sign that it's stable. In the other limit, if its carbon can also become graphite with no barrier, which may be too easy, the precursor alone first goes on depositing at 300 °C in rev-vdW-DF2. Only bare C atoms and chains become graphite, so any other fragments can jam the face, and delay that by over 100 K.", "rev-vdW-DF2": 823.0, "r²SCAN+rVV10": 873.0, "optB88-vdW": 798.0}, {"member": "Ni(CO)4", "note": "Perhaps lower in RPBE. With no Hubbard U, rev-vdW-DF2 forms NiO from its elements with a static energy of -1.50 eV, 40% less in size than r²SCAN+rVV10's -2.51, so it may miss an oxide. The precursor's carbon has no sink in the model's main runs, so any that stays shuts the face, and limits the growth by assumption. A lack of deposition by the precursor alone, or a window's upper end, is therefore no sign that it's stable. In the other limit, if its carbon can also become graphite with no barrier, which may be too easy, the precursor alone first goes on depositing at 75 °C in rev-vdW-DF2. Only bare C atoms and chains become graphite, so any other fragments can jam the face, and delay that by over 100 K.", "rev-vdW-DF2": 348.0, "r²SCAN+rVV10": 348.0, "optB88-vdW": 348.0, "RPBE": 323.0}, {"member": "Ni(EtCp)2", "note": "No temperature can be given in rev-vdW-DF2, r²SCAN+rVV10, optB88-vdW and RPBE. The precursor's carbon has no sink in the model's main runs, so any that stays shuts the face, and limits the growth by assumption. A lack of deposition by the precursor alone, or a window's upper end, is therefore no sign that it's stable. In the other limit, if its carbon can also become graphite with no barrier, which may be too easy, the precursor alone first goes on depositing at 350 °C in rev-vdW-DF2. Only bare C atoms and chains become graphite, so any other fragments can jam the face, and delay that by over 100 K."}, {"member": "Ni(Me-amd)2", "note": "No temperature can be given in rev-vdW-DF2, r²SCAN+rVV10, optB88-vdW and RPBE. The precursor's carbon has no sink in the model's main runs, so any that stays shuts the face, and limits the growth by assumption. A lack of deposition by the precursor alone, or a window's upper end, is therefore no sign that it's stable. In the other limit, if its carbon can also become graphite with no barrier, which may be too easy, the precursor alone first goes on depositing at 300 °C in rev-vdW-DF2. Only bare C atoms and chains become graphite, so any other fragments can jam the face, and delay that by over 100 K. Near or below the simulated amounts of N*, DFT's layers rebuild the face or react, so their saturation is unsure, and a real face may go on reacting."}, {"member": "Ni(acac)2", "note": "No temperature can be given in rev-vdW-DF2, r²SCAN+rVV10, optB88-vdW and RPBE. With no Hubbard U, rev-vdW-DF2 forms NiO from its elements with a static energy of -1.50 eV, 40% less in size than r²SCAN+rVV10's -2.51, so it may miss an oxide. The precursor's carbon has no sink in the model's main runs, so any that stays shuts the face, and limits the growth by assumption. A lack of deposition by the precursor alone, or a window's upper end, is therefore no sign that it's stable. In the other limit, if its carbon can also become graphite with no barrier, which may be too easy, the precursor alone first goes on depositing at 225 °C in rev-vdW-DF2. Only bare C atoms and chains become graphite, so any other fragments can jam the face, and delay that by over 100 K."}, {"member": "Ni(dmap)2", "note": "No temperature can be given in r²SCAN+rVV10 and RPBE. With shared crowding, 473 K. With no Hubbard U, rev-vdW-DF2 forms NiO from its elements with a static energy of -1.50 eV, 40% less in size than r²SCAN+rVV10's -2.51, so it may miss an oxide. The precursor's carbon has no sink in the model's main runs, so any that stays shuts the face, and limits the growth by assumption. A lack of deposition by the precursor alone, or a window's upper end, is therefore no sign that it's stable. In the other limit, if its carbon can also become graphite with no barrier, which may be too easy, the precursor alone first goes on depositing at 150 °C in rev-vdW-DF2. Only bare C atoms and chains become graphite, so any other fragments can jam the face, and delay that by over 100 K. Near or below the simulated amounts of N*, DFT's layers rebuild the face or react, so their saturation is unsure, and a real face may go on reacting.", "rev-vdW-DF2": 448.0, "optB88-vdW": 448.0}, {"member": "Ni(iPr-dad)2", "note": "No temperature can be given in rev-vdW-DF2, r²SCAN+rVV10, optB88-vdW and RPBE. The precursor's carbon has no sink in the model's main runs, so any that stays shuts the face, and limits the growth by assumption. A lack of deposition by the precursor alone, or a window's upper end, is therefore no sign that it's stable. In the other limit, if its carbon can also become graphite with no barrier, which may be too easy, the precursor alone first goes on depositing at 200 °C in rev-vdW-DF2. Only bare C atoms and chains become graphite, so any other fragments can jam the face, and delay that by over 100 K. Near or below the simulated amounts of N*, DFT's layers rebuild the face or react, so their saturation is unsure, and a real face may go on reacting."}, {"member": "Ni(tmeda)Cl2", "note": "No temperature can be given in r²SCAN+rVV10. With shared crowding, 798 K. The precursor's carbon has no sink in the model's main runs, so any that stays shuts the face, and limits the growth by assumption. A lack of deposition by the precursor alone, or a window's upper end, is therefore no sign that it's stable. In the other limit, if its carbon can also become graphite with no barrier, which may be too easy, the precursor alone first goes on depositing at 500 °C in rev-vdW-DF2. Only bare C atoms and chains become graphite, so any other fragments can jam the face, and delay that by over 100 K. Each functional takes free Ni(tmeda)Cl2 at its own lowest spin, with 0 unpaired electrons in rev-vdW-DF2, but 2 in r²SCAN+rVV10 and 2 in RPBE. On the face they all began from rev-vdW-DF2's spin, so one that favours another may bind it too weakly, by up to several tenths of an eV. Near or below the simulated amounts of N*, DFT's layers rebuild the face or react, so their saturation is unsure, and a real face may go on reacting.", "rev-vdW-DF2": 773.0, "optB88-vdW": 823.0, "RPBE": 623.0}, {"member": "NiCl2", "note": "For this halide the functionals may err downhill. rev-vdW-DF2's enthalpy of NiCl2(g) → Ni(s) + Cl2(g) at 25 °C is 0.29 eV, 63% under CCSD(T)'s 0.78 (which uses the metal's measured sublimation), and optB88-vdW's is near it. So their growth, above all by the precursor alone, may be false or begin too cold. In rev-vdW-DF2 NiCl2's dose is over 10,000 times its vapour pressure at 50 to 275 °C, so it would probably just condense there. The model doesn't let it, so any growth there may be false.", "rev-vdW-DF2": 598.0, "r²SCAN+rVV10": 923.0, "optB88-vdW": 623.0, "RPBE": 923.0}, {"member": "NiCp(NO)", "note": "With shared crowding, 823 K. With no Hubbard U, rev-vdW-DF2 forms NiO from its elements with a static energy of -1.50 eV, 40% less in size than r²SCAN+rVV10's -2.51, so it may miss an oxide. The precursor's carbon has no sink in the model's main runs, so any that stays shuts the face, and limits the growth by assumption. A lack of deposition by the precursor alone, or a window's upper end, is therefore no sign that it's stable. In the other limit, if its carbon can also become graphite with no barrier, which may be too easy, the precursor alone first goes on depositing at 300 °C in rev-vdW-DF2. Only bare C atoms and chains become graphite, so any other fragments can jam the face, and delay that by over 100 K. Near or below the simulated amounts of N*, DFT's layers rebuild the face or react, so their saturation is unsure, and a real face may go on reacting.", "rev-vdW-DF2": 798.0, "r²SCAN+rVV10": 773.0, "optB88-vdW": 798.0, "RPBE": 673.0}, {"member": "NiCp2", "note": "No temperature can be given in rev-vdW-DF2, r²SCAN+rVV10, optB88-vdW and RPBE. The precursor's carbon has no sink in the model's main runs, so any that stays shuts the face, and limits the growth by assumption. A lack of deposition by the precursor alone, or a window's upper end, is therefore no sign that it's stable. In the other limit, if its carbon can also become graphite with no barrier, which may be too easy, the precursor alone first goes on depositing at 275 °C in rev-vdW-DF2. Only bare C atoms and chains become graphite, so any other fragments can jam the face, and delay that by over 100 K."}], "agreement": {"margin": 25.0, "all methods but RPBE": {"on_each_member's_sign": {"agree": 7, "disagree": 0}, "on_each_pair's_order": {"agree": 15, "disagree": 2, "too_close_to_tell": 4}}, "all methods": {"on_each_member's_sign": {"agree": 7, "disagree": 0}, "on_each_pair's_order": {"agree": 14, "disagree": 3, "too_close_to_tell": 4}}, "optB88-vdW against rev-vdW-DF2": {"on_each_member's_sign": {"agree": 7, "disagree": 0}, "on_each_pair's_order": {"agree": 17, "disagree": 0, "too_close_to_tell": 4}, "mean_difference": 3.57, "mean_absolute_difference_as_percent_of_the_mean_size": 2.9, "mean_absolute_difference_in_changes_between_members_as_percent_of_their_mean_size": 13.5}, "r²SCAN+rVV10 against rev-vdW-DF2": {"on_each_member's_sign": {"agree": 5, "disagree": 0}, "on_each_pair's_order": {"agree": 7, "disagree": 2, "too_close_to_tell": 1}, "mean_difference": 85.0, "mean_absolute_difference_as_percent_of_the_mean_size": 15.5, "mean_absolute_difference_in_changes_between_members_as_percent_of_their_mean_size": 62.0}, "RPBE against rev-vdW-DF2": {"on_each_member's_sign": {"agree": 4, "disagree": 0}, "on_each_pair's_order": {"agree": 3, "disagree": 2, "too_close_to_tell": 1}, "mean_difference": 6.25, "mean_absolute_difference_as_percent_of_the_mean_size": 24.8, "mean_absolute_difference_in_changes_between_members_as_percent_of_their_mean_size": 100.0}}}, {"quantity": "the lowest temperature at which one dose of the precursor by itself leaves a C atom a nm² in broken ligands, in K", "methods_and_checks": ["Our own mean-field simulations of thermal ALD on one face of the film, every 25 °C from 50 to 650 °C, with rate constants from plane-wave DFT: rev-vdW-DF2's structures and vibrations, and each functional's single points. Doses are 10 Pa of the precursor for 2 s and 100 Pa of each co-reactant for 10 s. optB88-vdW is close kin to rev-vdW-DF2, and RPBE has no dispersion, which can give a molecule a false barrier to landing. The model has only the film's own surface and buries free carbon only where a quantity says so, so it can miss the decomposition that ends a real window. It assumes that by-products never return, so that an uphill cycle can run, that a dose of Si or B limits itself, and that just one layer of a compound film can react in a cycle, and mixes freely. It also assumes that H and a co-reactant's own species don't crowd the precursor's, though in DFT's layers they do. Many windows rest on that, so a note gives rev-vdW-DF2's value with shared crowding where it differs. Each cycle has its own list of steps, whose choice can change a carbon-bearing precursor's growth hundreds of times, and decide whether there is any. A full layer can jam, since a step's products need their whole size in it, which can give a false lack of growth. Growth can be very sensitive to those sizes: making one residue 7% smaller cut one cycle's a hundredfold, and giving fragments that differ only in H their own sizes, in place of one, moved some onsets by over 200 K, in several functionals alike. Growth counts as the film's where it's near its composition, the precursor doesn't go on depositing with its residues, and no one foreign solid stays favoured, with over one atom a nm² of its foreign elements on the face, through all the doses (in unlimited growth, the precursor's) of the last cycle, or of most of the last ones where they swing. One usually is after some dose, so a real film may be impure. Growth doesn't count as self-limited where a longer dose of the precursor, or of a co-reactant with Al or Zn, was found to raise the deposit steeply, to several layers. All four functionals put every checked deposition from a halide, a carbonyl or RuO4 too far uphill, by about half of its enthalpy's mean size, so a lack of growth, or etching, may be false even where they agree. This model missed our pass mark against published processes (70% of each outcome right, and temperatures within 50 K, better than guessing their median and 75% in order). So did an earlier version, whose cases guided its changes. It ran at its own doses, on flat faces, and is fitted to no case, but wasn't built blind to any. Growth counted, self-limited or not, at any temperature that the paper tried, unless one foreign solid stayed favoured. The figures are rev-vdW-DF2's. Its new cases are too few for a pass. Of 6 processes that grew the metal, it grew it in 3, but all of those are just old cases with one more dose. In 6 that grew an oxide or a nitride, it grew no metal, but nothing else either. For 7 precursors, its temperatures of decomposition were a mean 219 K from the published ones (42% of the absolute temperature; +162 K with its sign), or 120 K (23%; +40 K) if their carbon can become graphite, against 85 K for guessing their median. Many of the published ones are only upper bounds, and one is disputed. On the old cases, which are no test of the changes, it grew the metal in 19 of the 24 that did (RPBE in 4, and rev-vdW-DF2 in 2 if every adsorbate crowds every other), and wrongly in 3 of the 11 that didn't. It was off by 78 K (16%; +58 K) in 18 lowest reported temperatures of growth, against 47 K for guessing, and by 267 K (50%; +255 K) in 8 of decomposition, or 126 K (24%; +37 K) with graphite, against 86 K. Temperatures outside 50 to 650 °C count as those ends, and without graphite 9 of the 15 precursors didn't decompose below 650 °C. Most of the processes that grew the metal burn the ligands of Ru, Rh or Ir, and none confirms the model's growth from a chloride, or of a silicide or an aluminide. The model also missed our pass mark on published processes for Co, Cu, Ni, Pt, W and four nitrides, with no silicide or aluminide among them. They were listed beforehand, but the model was then changed after runs on closely related cycles, and a few weren't calculated. In rev-vdW-DF2 it grew the metal in 13 of 15 that did (7 if every adsorbate crowds every other, and 4 in RPBE), though two of those were only a Cu precursor's own decomposition. The count stayed at 13 until more of nitrogen's steps were added, which made it 14, but that came after these results had been seen, so the gain is no test. It grew the metal in just 2 of 12 more that had been set aside as poorer tests. It grew a conducting nitride in 2 of 10 that did, and only from 450 °C. Of 28 that gave an oxide, another nitride or nothing, it wrongly grew the conductor in 11 (4 with that crowding), and nothing in 14. With O₂ or O₃ as the only co-reactant, all 12 processes of Co, Cu, Ni and W really gave oxides, but it gave the metal in 7. It was off by a mean 122 K (23% of the absolute temperature; +89 K with its sign) in 11 lowest reported temperatures of growth, most of all on the nitrides, against 79 K for guessing their median. In 11 temperatures of decomposition, many only bounds and none on Cu or Ni, it was off by 264 K (51%; +264 K), or 135 K (26%; +84 K) with graphite, against 66 K. Those figures count as 650 °C the 2 that didn't grow below that, and the 7 that didn't decompose (1 with graphite)."], "members": [{"member": "Ni(CH2CHCH2)2", "note": "Perhaps lower in rev-vdW-DF2, r²SCAN+rVV10 and optB88-vdW. The precursor's carbon has no sink in the model's main runs, so any that stays shuts the face, and limits the growth by assumption. A lack of deposition by the precursor alone, or a window's upper end, is therefore no sign that it's stable. In the other limit, if its carbon can also become graphite with no barrier, which may be too easy, the precursor alone first goes on depositing at 150 °C in rev-vdW-DF2. Only bare C atoms and chains become graphite, so any other fragments can jam the face, and delay that by over 100 K.", "rev-vdW-DF2": 323.0, "r²SCAN+rVV10": 323.0, "optB88-vdW": 323.0, "RPBE": 923.0}, {"member": "Ni(CH2CHCH2)Cp", "note": "None up to 923 K in RPBE. Perhaps lower in rev-vdW-DF2, r²SCAN+rVV10 and optB88-vdW. The precursor's carbon has no sink in the model's main runs, so any that stays shuts the face, and limits the growth by assumption. A lack of deposition by the precursor alone, or a window's upper end, is therefore no sign that it's stable. In the other limit, if its carbon can also become graphite with no barrier, which may be too easy, the precursor alone first goes on depositing at 300 °C in rev-vdW-DF2. Only bare C atoms and chains become graphite, so any other fragments can jam the face, and delay that by over 100 K.", "rev-vdW-DF2": 323.0, "r²SCAN+rVV10": 323.0, "optB88-vdW": 323.0}, {"member": "Ni(CO)4", "note": "None up to 923 K in rev-vdW-DF2, r²SCAN+rVV10, optB88-vdW and RPBE. With no Hubbard U, rev-vdW-DF2 forms NiO from its elements with a static energy of -1.50 eV, 40% less in size than r²SCAN+rVV10's -2.51, so it may miss an oxide. The precursor's carbon has no sink in the model's main runs, so any that stays shuts the face, and limits the growth by assumption. A lack of deposition by the precursor alone, or a window's upper end, is therefore no sign that it's stable. In the other limit, if its carbon can also become graphite with no barrier, which may be too easy, the precursor alone first goes on depositing at 75 °C in rev-vdW-DF2. Only bare C atoms and chains become graphite, so any other fragments can jam the face, and delay that by over 100 K."}, {"member": "Ni(EtCp)2", "note": "None up to 923 K in RPBE. Perhaps lower in rev-vdW-DF2, r²SCAN+rVV10 and optB88-vdW. The precursor's carbon has no sink in the model's main runs, so any that stays shuts the face, and limits the growth by assumption. A lack of deposition by the precursor alone, or a window's upper end, is therefore no sign that it's stable. In the other limit, if its carbon can also become graphite with no barrier, which may be too easy, the precursor alone first goes on depositing at 350 °C in rev-vdW-DF2. Only bare C atoms and chains become graphite, so any other fragments can jam the face, and delay that by over 100 K.", "rev-vdW-DF2": 323.0, "r²SCAN+rVV10": 323.0, "optB88-vdW": 323.0}, {"member": "Ni(Me-amd)2", "note": "None up to 923 K in RPBE. Perhaps lower in rev-vdW-DF2, r²SCAN+rVV10 and optB88-vdW. The precursor's carbon has no sink in the model's main runs, so any that stays shuts the face, and limits the growth by assumption. A lack of deposition by the precursor alone, or a window's upper end, is therefore no sign that it's stable. In the other limit, if its carbon can also become graphite with no barrier, which may be too easy, the precursor alone first goes on depositing at 300 °C in rev-vdW-DF2. Only bare C atoms and chains become graphite, so any other fragments can jam the face, and delay that by over 100 K. Near or below the simulated amounts of N*, DFT's layers rebuild the face or react, so their saturation is unsure, and a real face may go on reacting.", "rev-vdW-DF2": 323.0, "r²SCAN+rVV10": 323.0, "optB88-vdW": 323.0}, {"member": "Ni(acac)2", "note": "None up to 923 K in RPBE. Perhaps lower in rev-vdW-DF2, r²SCAN+rVV10 and optB88-vdW. With no Hubbard U, rev-vdW-DF2 forms NiO from its elements with a static energy of -1.50 eV, 40% less in size than r²SCAN+rVV10's -2.51, so it may miss an oxide. The precursor's carbon has no sink in the model's main runs, so any that stays shuts the face, and limits the growth by assumption. A lack of deposition by the precursor alone, or a window's upper end, is therefore no sign that it's stable. In the other limit, if its carbon can also become graphite with no barrier, which may be too easy, the precursor alone first goes on depositing at 225 °C in rev-vdW-DF2. Only bare C atoms and chains become graphite, so any other fragments can jam the face, and delay that by over 100 K.", "rev-vdW-DF2": 323.0, "r²SCAN+rVV10": 323.0, "optB88-vdW": 323.0}, {"member": "Ni(dmap)2", "note": "None up to 923 K in RPBE. Perhaps lower in rev-vdW-DF2, r²SCAN+rVV10 and optB88-vdW. With no Hubbard U, rev-vdW-DF2 forms NiO from its elements with a static energy of -1.50 eV, 40% less in size than r²SCAN+rVV10's -2.51, so it may miss an oxide. The precursor's carbon has no sink in the model's main runs, so any that stays shuts the face, and limits the growth by assumption. A lack of deposition by the precursor alone, or a window's upper end, is therefore no sign that it's stable. In the other limit, if its carbon can also become graphite with no barrier, which may be too easy, the precursor alone first goes on depositing at 150 °C in rev-vdW-DF2. Only bare C atoms and chains become graphite, so any other fragments can jam the face, and delay that by over 100 K. Near or below the simulated amounts of N*, DFT's layers rebuild the face or react, so their saturation is unsure, and a real face may go on reacting.", "rev-vdW-DF2": 323.0, "r²SCAN+rVV10": 323.0, "optB88-vdW": 323.0}, {"member": "Ni(iPr-dad)2", "note": "None up to 923 K in RPBE. Perhaps lower in rev-vdW-DF2, r²SCAN+rVV10 and optB88-vdW. The precursor's carbon has no sink in the model's main runs, so any that stays shuts the face, and limits the growth by assumption. A lack of deposition by the precursor alone, or a window's upper end, is therefore no sign that it's stable. In the other limit, if its carbon can also become graphite with no barrier, which may be too easy, the precursor alone first goes on depositing at 200 °C in rev-vdW-DF2. Only bare C atoms and chains become graphite, so any other fragments can jam the face, and delay that by over 100 K. Near or below the simulated amounts of N*, DFT's layers rebuild the face or react, so their saturation is unsure, and a real face may go on reacting.", "rev-vdW-DF2": 323.0, "r²SCAN+rVV10": 323.0, "optB88-vdW": 323.0}, {"member": "Ni(tmeda)Cl2", "note": "With shared crowding, 723 K. The precursor's carbon has no sink in the model's main runs, so any that stays shuts the face, and limits the growth by assumption. A lack of deposition by the precursor alone, or a window's upper end, is therefore no sign that it's stable. In the other limit, if its carbon can also become graphite with no barrier, which may be too easy, the precursor alone first goes on depositing at 500 °C in rev-vdW-DF2. Only bare C atoms and chains become graphite, so any other fragments can jam the face, and delay that by over 100 K. Each functional takes free Ni(tmeda)Cl2 at its own lowest spin, with 0 unpaired electrons in rev-vdW-DF2, but 2 in r²SCAN+rVV10 and 2 in RPBE. On the face they all began from rev-vdW-DF2's spin, so one that favours another may bind it too weakly, by up to several tenths of an eV. Near or below the simulated amounts of N*, DFT's layers rebuild the face or react, so their saturation is unsure, and a real face may go on reacting.", "rev-vdW-DF2": 698.0, "r²SCAN+rVV10": 773.0, "optB88-vdW": 748.0, "RPBE": 423.0}, {"member": "NiCp(NO)", "note": "Perhaps lower in rev-vdW-DF2, r²SCAN+rVV10 and optB88-vdW. With no Hubbard U, rev-vdW-DF2 forms NiO from its elements with a static energy of -1.50 eV, 40% less in size than r²SCAN+rVV10's -2.51, so it may miss an oxide. The precursor's carbon has no sink in the model's main runs, so any that stays shuts the face, and limits the growth by assumption. A lack of deposition by the precursor alone, or a window's upper end, is therefore no sign that it's stable. In the other limit, if its carbon can also become graphite with no barrier, which may be too easy, the precursor alone first goes on depositing at 300 °C in rev-vdW-DF2. Only bare C atoms and chains become graphite, so any other fragments can jam the face, and delay that by over 100 K. Near or below the simulated amounts of N*, DFT's layers rebuild the face or react, so their saturation is unsure, and a real face may go on reacting.", "rev-vdW-DF2": 323.0, "r²SCAN+rVV10": 323.0, "optB88-vdW": 323.0, "RPBE": 448.0}, {"member": "NiCp2", "note": "None up to 923 K in RPBE. Perhaps lower in rev-vdW-DF2, r²SCAN+rVV10 and optB88-vdW. With shared crowding, 348 K. The precursor's carbon has no sink in the model's main runs, so any that stays shuts the face, and limits the growth by assumption. A lack of deposition by the precursor alone, or a window's upper end, is therefore no sign that it's stable. In the other limit, if its carbon can also become graphite with no barrier, which may be too easy, the precursor alone first goes on depositing at 275 °C in rev-vdW-DF2. Only bare C atoms and chains become graphite, so any other fragments can jam the face, and delay that by over 100 K.", "rev-vdW-DF2": 323.0, "r²SCAN+rVV10": 323.0, "optB88-vdW": 323.0}], "agreement": {"margin": 25.0, "all methods but RPBE": {"on_each_member's_sign": {"agree": 10, "disagree": 0}, "on_each_pair's_order": {"agree": 9, "disagree": 0, "too_close_to_tell": 36}}, "all methods": {"on_each_member's_sign": {"agree": 10, "disagree": 0}, "on_each_pair's_order": {"agree": 7, "disagree": 1, "too_close_to_tell": 37}}, "r²SCAN+rVV10 against rev-vdW-DF2": {"on_each_member's_sign": {"agree": 10, "disagree": 0}, "on_each_pair's_order": {"agree": 9, "disagree": 0, "too_close_to_tell": 36}, "mean_difference": 7.5, "mean_absolute_difference_as_percent_of_the_mean_size": 2.1, "mean_absolute_difference_in_changes_between_members_as_percent_of_their_mean_size": 20.0}, "optB88-vdW against rev-vdW-DF2": {"on_each_member's_sign": {"agree": 10, "disagree": 0}, "on_each_pair's_order": {"agree": 9, "disagree": 0, "too_close_to_tell": 36}, "mean_difference": 5.0, "mean_absolute_difference_as_percent_of_the_mean_size": 1.4, "mean_absolute_difference_in_changes_between_members_as_percent_of_their_mean_size": 13.3}, "RPBE against rev-vdW-DF2": {"on_each_member's_sign": {"agree": 3, "disagree": 0}, "on_each_pair's_order": {"agree": 0, "disagree": 1, "too_close_to_tell": 2}, "mean_difference": 150.0, "mean_absolute_difference_as_percent_of_the_mean_size": 74.4, "mean_absolute_difference_in_changes_between_members_as_percent_of_their_mean_size": 233.3}}}, {"quantity": "the lowest temperature at which the precursor by itself goes on depositing if its carbon can also become graphite with no barrier, in K", "methods_and_checks": ["Our own mean-field simulations of thermal ALD on one face of the film, every 25 °C from 50 to 650 °C, with rate constants from plane-wave DFT: rev-vdW-DF2's structures and vibrations, and each functional's single points. Doses are 10 Pa of the precursor for 2 s and 100 Pa of each co-reactant for 10 s. optB88-vdW is close kin to rev-vdW-DF2, and RPBE has no dispersion, which can give a molecule a false barrier to landing. The model has only the film's own surface and buries free carbon only where a quantity says so, so it can miss the decomposition that ends a real window. It assumes that by-products never return, so that an uphill cycle can run, that a dose of Si or B limits itself, and that just one layer of a compound film can react in a cycle, and mixes freely. It also assumes that H and a co-reactant's own species don't crowd the precursor's, though in DFT's layers they do. Many windows rest on that, so a note gives rev-vdW-DF2's value with shared crowding where it differs. Each cycle has its own list of steps, whose choice can change a carbon-bearing precursor's growth hundreds of times, and decide whether there is any. A full layer can jam, since a step's products need their whole size in it, which can give a false lack of growth. Growth can be very sensitive to those sizes: making one residue 7% smaller cut one cycle's a hundredfold, and giving fragments that differ only in H their own sizes, in place of one, moved some onsets by over 200 K, in several functionals alike. Growth counts as the film's where it's near its composition, the precursor doesn't go on depositing with its residues, and no one foreign solid stays favoured, with over one atom a nm² of its foreign elements on the face, through all the doses (in unlimited growth, the precursor's) of the last cycle, or of most of the last ones where they swing. One usually is after some dose, so a real film may be impure. Growth doesn't count as self-limited where a longer dose of the precursor, or of a co-reactant with Al or Zn, was found to raise the deposit steeply, to several layers. All four functionals put every checked deposition from a halide, a carbonyl or RuO4 too far uphill, by about half of its enthalpy's mean size, so a lack of growth, or etching, may be false even where they agree. This model missed our pass mark against published processes (70% of each outcome right, and temperatures within 50 K, better than guessing their median and 75% in order). So did an earlier version, whose cases guided its changes. It ran at its own doses, on flat faces, and is fitted to no case, but wasn't built blind to any. Growth counted, self-limited or not, at any temperature that the paper tried, unless one foreign solid stayed favoured. The figures are rev-vdW-DF2's. Its new cases are too few for a pass. Of 6 processes that grew the metal, it grew it in 3, but all of those are just old cases with one more dose. In 6 that grew an oxide or a nitride, it grew no metal, but nothing else either. For 7 precursors, its temperatures of decomposition were a mean 219 K from the published ones (42% of the absolute temperature; +162 K with its sign), or 120 K (23%; +40 K) if their carbon can become graphite, against 85 K for guessing their median. Many of the published ones are only upper bounds, and one is disputed. On the old cases, which are no test of the changes, it grew the metal in 19 of the 24 that did (RPBE in 4, and rev-vdW-DF2 in 2 if every adsorbate crowds every other), and wrongly in 3 of the 11 that didn't. It was off by 78 K (16%; +58 K) in 18 lowest reported temperatures of growth, against 47 K for guessing, and by 267 K (50%; +255 K) in 8 of decomposition, or 126 K (24%; +37 K) with graphite, against 86 K. Temperatures outside 50 to 650 °C count as those ends, and without graphite 9 of the 15 precursors didn't decompose below 650 °C. Most of the processes that grew the metal burn the ligands of Ru, Rh or Ir, and none confirms the model's growth from a chloride, or of a silicide or an aluminide. The model also missed our pass mark on published processes for Co, Cu, Ni, Pt, W and four nitrides, with no silicide or aluminide among them. They were listed beforehand, but the model was then changed after runs on closely related cycles, and a few weren't calculated. In rev-vdW-DF2 it grew the metal in 13 of 15 that did (7 if every adsorbate crowds every other, and 4 in RPBE), though two of those were only a Cu precursor's own decomposition. The count stayed at 13 until more of nitrogen's steps were added, which made it 14, but that came after these results had been seen, so the gain is no test. It grew the metal in just 2 of 12 more that had been set aside as poorer tests. It grew a conducting nitride in 2 of 10 that did, and only from 450 °C. Of 28 that gave an oxide, another nitride or nothing, it wrongly grew the conductor in 11 (4 with that crowding), and nothing in 14. With O₂ or O₃ as the only co-reactant, all 12 processes of Co, Cu, Ni and W really gave oxides, but it gave the metal in 7. It was off by a mean 122 K (23% of the absolute temperature; +89 K with its sign) in 11 lowest reported temperatures of growth, most of all on the nitrides, against 79 K for guessing their median. In 11 temperatures of decomposition, many only bounds and none on Cu or Ni, it was off by 264 K (51%; +264 K), or 135 K (26%; +84 K) with graphite, against 66 K. Those figures count as 650 °C the 2 that didn't grow below that, and the 7 that didn't decompose (1 with graphite)."], "members": [{"member": "Ni(CH2CHCH2)2", "note": "With shared crowding, 448 K. The precursor's carbon has no sink in the model's main runs, so any that stays shuts the face, and limits the growth by assumption. A lack of deposition by the precursor alone, or a window's upper end, is therefore no sign that it's stable. In the other limit, if its carbon can also become graphite with no barrier, which may be too easy, the precursor alone first goes on depositing at 150 °C in rev-vdW-DF2. Only bare C atoms and chains become graphite, so any other fragments can jam the face, and delay that by over 100 K.", "rev-vdW-DF2": 423.0, "r²SCAN+rVV10": 423.0, "optB88-vdW": 423.0, "RPBE": 848.0}, {"member": "Ni(CH2CHCH2)Cp", "note": "No temperature can be given in RPBE. With shared crowding, 598 K. The precursor's carbon has no sink in the model's main runs, so any that stays shuts the face, and limits the growth by assumption. A lack of deposition by the precursor alone, or a window's upper end, is therefore no sign that it's stable. In the other limit, if its carbon can also become graphite with no barrier, which may be too easy, the precursor alone first goes on depositing at 300 °C in rev-vdW-DF2. Only bare C atoms and chains become graphite, so any other fragments can jam the face, and delay that by over 100 K.", "rev-vdW-DF2": 573.0, "r²SCAN+rVV10": 523.0, "optB88-vdW": 573.0}, {"member": "Ni(CO)4", "note": "Perhaps lower in RPBE. With no Hubbard U, rev-vdW-DF2 forms NiO from its elements with a static energy of -1.50 eV, 40% less in size than r²SCAN+rVV10's -2.51, so it may miss an oxide. The precursor's carbon has no sink in the model's main runs, so any that stays shuts the face, and limits the growth by assumption. A lack of deposition by the precursor alone, or a window's upper end, is therefore no sign that it's stable. In the other limit, if its carbon can also become graphite with no barrier, which may be too easy, the precursor alone first goes on depositing at 75 °C in rev-vdW-DF2. Only bare C atoms and chains become graphite, so any other fragments can jam the face, and delay that by over 100 K.", "rev-vdW-DF2": 348.0, "r²SCAN+rVV10": 348.0, "optB88-vdW": 348.0, "RPBE": 323.0}, {"member": "Ni(EtCp)2", "note": "No temperature can be given in RPBE. The precursor's carbon has no sink in the model's main runs, so any that stays shuts the face, and limits the growth by assumption. A lack of deposition by the precursor alone, or a window's upper end, is therefore no sign that it's stable. In the other limit, if its carbon can also become graphite with no barrier, which may be too easy, the precursor alone first goes on depositing at 350 °C in rev-vdW-DF2. Only bare C atoms and chains become graphite, so any other fragments can jam the face, and delay that by over 100 K.", "rev-vdW-DF2": 623.0, "r²SCAN+rVV10": 598.0, "optB88-vdW": 623.0}, {"member": "Ni(Me-amd)2", "note": "No temperature can be given in RPBE. The precursor's carbon has no sink in the model's main runs, so any that stays shuts the face, and limits the growth by assumption. A lack of deposition by the precursor alone, or a window's upper end, is therefore no sign that it's stable. In the other limit, if its carbon can also become graphite with no barrier, which may be too easy, the precursor alone first goes on depositing at 300 °C in rev-vdW-DF2. Only bare C atoms and chains become graphite, so any other fragments can jam the face, and delay that by over 100 K. Near or below the simulated amounts of N*, DFT's layers rebuild the face or react, so their saturation is unsure, and a real face may go on reacting.", "rev-vdW-DF2": 573.0, "r²SCAN+rVV10": 573.0, "optB88-vdW": 573.0}, {"member": "Ni(acac)2", "note": "No temperature can be given in RPBE. With no Hubbard U, rev-vdW-DF2 forms NiO from its elements with a static energy of -1.50 eV, 40% less in size than r²SCAN+rVV10's -2.51, so it may miss an oxide. The precursor's carbon has no sink in the model's main runs, so any that stays shuts the face, and limits the growth by assumption. A lack of deposition by the precursor alone, or a window's upper end, is therefore no sign that it's stable. In the other limit, if its carbon can also become graphite with no barrier, which may be too easy, the precursor alone first goes on depositing at 225 °C in rev-vdW-DF2. Only bare C atoms and chains become graphite, so any other fragments can jam the face, and delay that by over 100 K.", "rev-vdW-DF2": 498.0, "r²SCAN+rVV10": 473.0, "optB88-vdW": 473.0}, {"member": "Ni(dmap)2", "note": "No temperature can be given in RPBE. With shared crowding, 448 K. With no Hubbard U, rev-vdW-DF2 forms NiO from its elements with a static energy of -1.50 eV, 40% less in size than r²SCAN+rVV10's -2.51, so it may miss an oxide. The precursor's carbon has no sink in the model's main runs, so any that stays shuts the face, and limits the growth by assumption. A lack of deposition by the precursor alone, or a window's upper end, is therefore no sign that it's stable. In the other limit, if its carbon can also become graphite with no barrier, which may be too easy, the precursor alone first goes on depositing at 150 °C in rev-vdW-DF2. Only bare C atoms and chains become graphite, so any other fragments can jam the face, and delay that by over 100 K. Near or below the simulated amounts of N*, DFT's layers rebuild the face or react, so their saturation is unsure, and a real face may go on reacting.", "rev-vdW-DF2": 423.0, "r²SCAN+rVV10": 448.0, "optB88-vdW": 423.0}, {"member": "Ni(iPr-dad)2", "note": "No temperature can be given in RPBE. With shared crowding, 498 K. The precursor's carbon has no sink in the model's main runs, so any that stays shuts the face, and limits the growth by assumption. A lack of deposition by the precursor alone, or a window's upper end, is therefore no sign that it's stable. In the other limit, if its carbon can also become graphite with no barrier, which may be too easy, the precursor alone first goes on depositing at 200 °C in rev-vdW-DF2. Only bare C atoms and chains become graphite, so any other fragments can jam the face, and delay that by over 100 K. Near or below the simulated amounts of N*, DFT's layers rebuild the face or react, so their saturation is unsure, and a real face may go on reacting.", "rev-vdW-DF2": 473.0, "r²SCAN+rVV10": 498.0, "optB88-vdW": 498.0}, {"member": "Ni(tmeda)Cl2", "note": "With shared crowding, 798 K. The precursor's carbon has no sink in the model's main runs, so any that stays shuts the face, and limits the growth by assumption. A lack of deposition by the precursor alone, or a window's upper end, is therefore no sign that it's stable. In the other limit, if its carbon can also become graphite with no barrier, which may be too easy, the precursor alone first goes on depositing at 500 °C in rev-vdW-DF2. Only bare C atoms and chains become graphite, so any other fragments can jam the face, and delay that by over 100 K. Each functional takes free Ni(tmeda)Cl2 at its own lowest spin, with 0 unpaired electrons in rev-vdW-DF2, but 2 in r²SCAN+rVV10 and 2 in RPBE. On the face they all began from rev-vdW-DF2's spin, so one that favours another may bind it too weakly, by up to several tenths of an eV. Near or below the simulated amounts of N*, DFT's layers rebuild the face or react, so their saturation is unsure, and a real face may go on reacting.", "rev-vdW-DF2": 773.0, "r²SCAN+rVV10": 898.0, "optB88-vdW": 773.0, "RPBE": 598.0}, {"member": "NiCp(NO)", "note": "With shared crowding, 598 K. With no Hubbard U, rev-vdW-DF2 forms NiO from its elements with a static energy of -1.50 eV, 40% less in size than r²SCAN+rVV10's -2.51, so it may miss an oxide. The precursor's carbon has no sink in the model's main runs, so any that stays shuts the face, and limits the growth by assumption. A lack of deposition by the precursor alone, or a window's upper end, is therefore no sign that it's stable. In the other limit, if its carbon can also become graphite with no barrier, which may be too easy, the precursor alone first goes on depositing at 300 °C in rev-vdW-DF2. Only bare C atoms and chains become graphite, so any other fragments can jam the face, and delay that by over 100 K. Near or below the simulated amounts of N*, DFT's layers rebuild the face or react, so their saturation is unsure, and a real face may go on reacting.", "rev-vdW-DF2": 573.0, "r²SCAN+rVV10": 548.0, "optB88-vdW": 598.0, "RPBE": 573.0}, {"member": "NiCp2", "note": "No temperature can be given in RPBE. With shared crowding, 573 K. The precursor's carbon has no sink in the model's main runs, so any that stays shuts the face, and limits the growth by assumption. A lack of deposition by the precursor alone, or a window's upper end, is therefore no sign that it's stable. In the other limit, if its carbon can also become graphite with no barrier, which may be too easy, the precursor alone first goes on depositing at 275 °C in rev-vdW-DF2. Only bare C atoms and chains become graphite, so any other fragments can jam the face, and delay that by over 100 K.", "rev-vdW-DF2": 548.0, "r²SCAN+rVV10": 523.0, "optB88-vdW": 548.0}], "agreement": {"margin": 25.0, "all methods but RPBE": {"on_each_member's_sign": {"agree": 11, "disagree": 0}, "on_each_pair's_order": {"agree": 42, "disagree": 0, "too_close_to_tell": 13}}, "all methods": {"on_each_member's_sign": {"agree": 11, "disagree": 0}, "on_each_pair's_order": {"agree": 39, "disagree": 2, "too_close_to_tell": 14}}, "r²SCAN+rVV10 against rev-vdW-DF2": {"on_each_member's_sign": {"agree": 11, "disagree": 0}, "on_each_pair's_order": {"agree": 43, "disagree": 0, "too_close_to_tell": 12}, "mean_difference": 2.27, "mean_absolute_difference_as_percent_of_the_mean_size": 5.6, "mean_absolute_difference_in_changes_between_members_as_percent_of_their_mean_size": 35.6}, "optB88-vdW against rev-vdW-DF2": {"on_each_member's_sign": {"agree": 11, "disagree": 0}, "on_each_pair's_order": {"agree": 46, "disagree": 0, "too_close_to_tell": 9}, "mean_difference": 2.27, "mean_absolute_difference_as_percent_of_the_mean_size": 1.3, "mean_absolute_difference_in_changes_between_members_as_percent_of_their_mean_size": 9.6}, "RPBE against rev-vdW-DF2": {"on_each_member's_sign": {"agree": 4, "disagree": 0}, "on_each_pair's_order": {"agree": 3, "disagree": 2, "too_close_to_tell": 1}, "mean_difference": 56.2, "mean_absolute_difference_as_percent_of_the_mean_size": 29.5, "mean_absolute_difference_in_changes_between_members_as_percent_of_their_mean_size": 128.1}}}, {"quantity": "the width of the film's window of self-limited growth up to 400 °C, in K (25 for each temperature in it)", "methods_and_checks": ["Our own mean-field simulations of thermal ALD on one face of the film, every 25 °C from 50 to 650 °C, with rate constants from plane-wave DFT: rev-vdW-DF2's structures and vibrations, and each functional's single points. Doses are 10 Pa of the precursor for 2 s and 100 Pa of each co-reactant for 10 s. optB88-vdW is close kin to rev-vdW-DF2, and RPBE has no dispersion, which can give a molecule a false barrier to landing. The model has only the film's own surface and buries free carbon only where a quantity says so, so it can miss the decomposition that ends a real window. It assumes that by-products never return, so that an uphill cycle can run, that a dose of Si or B limits itself, and that just one layer of a compound film can react in a cycle, and mixes freely. It also assumes that H and a co-reactant's own species don't crowd the precursor's, though in DFT's layers they do. Many windows rest on that, so a note gives rev-vdW-DF2's value with shared crowding where it differs. Each cycle has its own list of steps, whose choice can change a carbon-bearing precursor's growth hundreds of times, and decide whether there is any. A full layer can jam, since a step's products need their whole size in it, which can give a false lack of growth. Growth can be very sensitive to those sizes: making one residue 7% smaller cut one cycle's a hundredfold, and giving fragments that differ only in H their own sizes, in place of one, moved some onsets by over 200 K, in several functionals alike. Growth counts as the film's where it's near its composition, the precursor doesn't go on depositing with its residues, and no one foreign solid stays favoured, with over one atom a nm² of its foreign elements on the face, through all the doses (in unlimited growth, the precursor's) of the last cycle, or of most of the last ones where they swing. One usually is after some dose, so a real film may be impure. Growth doesn't count as self-limited where a longer dose of the precursor, or of a co-reactant with Al or Zn, was found to raise the deposit steeply, to several layers. All four functionals put every checked deposition from a halide, a carbonyl or RuO4 too far uphill, by about half of its enthalpy's mean size, so a lack of growth, or etching, may be false even where they agree. This model missed our pass mark against published processes (70% of each outcome right, and temperatures within 50 K, better than guessing their median and 75% in order). So did an earlier version, whose cases guided its changes. It ran at its own doses, on flat faces, and is fitted to no case, but wasn't built blind to any. Growth counted, self-limited or not, at any temperature that the paper tried, unless one foreign solid stayed favoured. The figures are rev-vdW-DF2's. Its new cases are too few for a pass. Of 6 processes that grew the metal, it grew it in 3, but all of those are just old cases with one more dose. In 6 that grew an oxide or a nitride, it grew no metal, but nothing else either. For 7 precursors, its temperatures of decomposition were a mean 219 K from the published ones (42% of the absolute temperature; +162 K with its sign), or 120 K (23%; +40 K) if their carbon can become graphite, against 85 K for guessing their median. Many of the published ones are only upper bounds, and one is disputed. On the old cases, which are no test of the changes, it grew the metal in 19 of the 24 that did (RPBE in 4, and rev-vdW-DF2 in 2 if every adsorbate crowds every other), and wrongly in 3 of the 11 that didn't. It was off by 78 K (16%; +58 K) in 18 lowest reported temperatures of growth, against 47 K for guessing, and by 267 K (50%; +255 K) in 8 of decomposition, or 126 K (24%; +37 K) with graphite, against 86 K. Temperatures outside 50 to 650 °C count as those ends, and without graphite 9 of the 15 precursors didn't decompose below 650 °C. Most of the processes that grew the metal burn the ligands of Ru, Rh or Ir, and none confirms the model's growth from a chloride, or of a silicide or an aluminide. The model also missed our pass mark on published processes for Co, Cu, Ni, Pt, W and four nitrides, with no silicide or aluminide among them. They were listed beforehand, but the model was then changed after runs on closely related cycles, and a few weren't calculated. In rev-vdW-DF2 it grew the metal in 13 of 15 that did (7 if every adsorbate crowds every other, and 4 in RPBE), though two of those were only a Cu precursor's own decomposition. The count stayed at 13 until more of nitrogen's steps were added, which made it 14, but that came after these results had been seen, so the gain is no test. It grew the metal in just 2 of 12 more that had been set aside as poorer tests. It grew a conducting nitride in 2 of 10 that did, and only from 450 °C. Of 28 that gave an oxide, another nitride or nothing, it wrongly grew the conductor in 11 (4 with that crowding), and nothing in 14. With O₂ or O₃ as the only co-reactant, all 12 processes of Co, Cu, Ni and W really gave oxides, but it gave the metal in 7. It was off by a mean 122 K (23% of the absolute temperature; +89 K with its sign) in 11 lowest reported temperatures of growth, most of all on the nitrides, against 79 K for guessing their median. In 11 temperatures of decomposition, many only bounds and none on Cu or Ni, it was off by 264 K (51%; +264 K), or 135 K (26%; +84 K) with graphite, against 66 K. Those figures count as 650 °C the 2 that didn't grow below that, and the 7 that didn't decompose (1 with graphite)."], "members": [{"member": "Ni(CH2CHCH2)2", "note": "The precursor's carbon has no sink in the model's main runs, so any that stays shuts the face, and limits the growth by assumption. A lack of deposition by the precursor alone, or a window's upper end, is therefore no sign that it's stable. In the other limit, if its carbon can also become graphite with no barrier, which may be too easy, the precursor alone first goes on depositing at 150 °C in rev-vdW-DF2. Only bare C atoms and chains become graphite, so any other fragments can jam the face, and delay that by over 100 K. Near or below the simulated amounts of N*, DFT's layers rebuild the face or react, so their saturation is unsure, and a real face may go on reacting.", "rev-vdW-DF2": 0.0, "r²SCAN+rVV10": 25.0, "optB88-vdW": 0.0, "RPBE": 0.0}, {"member": "Ni(CH2CHCH2)Cp", "note": "With shared crowding, 0 K. The precursor's own deposition leaves 0 K of rev-vdW-DF2's window if its carbon can also become graphite with no barrier. At 350 °C rev-vdW-DF2 favours solid C after Ni(CH2CHCH2)Cp, by 1.00 eV an atom; and Ni3N (which is unstable to its elements at 300 °C, and so stands for an impure film) after N2H4, by 0.10 eV an atom. The model keeps such atoms on top, for another dose to remove, so a real film may be less pure, or that solid. The precursor's carbon has no sink in the model's main runs, so any that stays shuts the face, and limits the growth by assumption. A lack of deposition by the precursor alone, or a window's upper end, is therefore no sign that it's stable. In the other limit, if its carbon can also become graphite with no barrier, which may be too easy, the precursor alone first goes on depositing at 300 °C in rev-vdW-DF2. Only bare C atoms and chains become graphite, so any other fragments can jam the face, and delay that by over 100 K. Near or below the simulated amounts of N*, DFT's layers rebuild the face or react, so their saturation is unsure, and a real face may go on reacting.", "rev-vdW-DF2": 125.0, "optB88-vdW": 100.0, "RPBE": 0.0}, {"member": "Ni(CO)4", "note": "With no Hubbard U, rev-vdW-DF2 forms NiO from its elements with a static energy of -1.50 eV, 40% less in size than r²SCAN+rVV10's -2.51, so it may miss an oxide. The precursor's carbon has no sink in the model's main runs, so any that stays shuts the face, and limits the growth by assumption. A lack of deposition by the precursor alone, or a window's upper end, is therefore no sign that it's stable. In the other limit, if its carbon can also become graphite with no barrier, which may be too easy, the precursor alone first goes on depositing at 75 °C in rev-vdW-DF2. Only bare C atoms and chains become graphite, so any other fragments can jam the face, and delay that by over 100 K. Near or below the simulated amounts of N*, DFT's layers rebuild the face or react, so their saturation is unsure, and a real face may go on reacting.", "rev-vdW-DF2": 0.0, "r²SCAN+rVV10": 0.0, "optB88-vdW": 0.0, "RPBE": 0.0}, {"member": "Ni(EtCp)2", "note": "With shared crowding, 0 K. The precursor's own deposition leaves 0 K of rev-vdW-DF2's window if its carbon can also become graphite with no barrier. At 375 °C rev-vdW-DF2 favours solid C after Ni(EtCp)2, by 0.97 eV an atom; and Ni3N (which is unstable to its elements at 300 °C, and so stands for an impure film) after N2H4, by 0.10 eV an atom. The model keeps such atoms on top, for another dose to remove, so a real film may be less pure, or that solid. The precursor's carbon has no sink in the model's main runs, so any that stays shuts the face, and limits the growth by assumption. A lack of deposition by the precursor alone, or a window's upper end, is therefore no sign that it's stable. In the other limit, if its carbon can also become graphite with no barrier, which may be too easy, the precursor alone first goes on depositing at 350 °C in rev-vdW-DF2. Only bare C atoms and chains become graphite, so any other fragments can jam the face, and delay that by over 100 K. Near or below the simulated amounts of N*, DFT's layers rebuild the face or react, so their saturation is unsure, and a real face may go on reacting.", "r²SCAN+rVV10": 25.0, "optB88-vdW": 25.0, "RPBE": 0.0}, {"member": "Ni(Me-amd)2", "note": "With shared crowding, 50 K. The precursor's own deposition leaves 0 K of rev-vdW-DF2's window if its carbon can also become graphite with no barrier. At 375 °C rev-vdW-DF2 favours solid C after Ni(Me-amd)2, by 0.99 eV an atom; and Ni3N (which is unstable to its elements at 300 °C, and so stands for an impure film) after N2H4, by 0.10 eV an atom. The model keeps such atoms on top, for another dose to remove, so a real film may be less pure, or that solid. The precursor's carbon has no sink in the model's main runs, so any that stays shuts the face, and limits the growth by assumption. A lack of deposition by the precursor alone, or a window's upper end, is therefore no sign that it's stable. In the other limit, if its carbon can also become graphite with no barrier, which may be too easy, the precursor alone first goes on depositing at 300 °C in rev-vdW-DF2. Only bare C atoms and chains become graphite, so any other fragments can jam the face, and delay that by over 100 K. Near or below the simulated amounts of N*, DFT's layers rebuild the face or react, so their saturation is unsure, and a real face may go on reacting.", "rev-vdW-DF2": 100.0, "RPBE": 0.0}, {"member": "Ni(acac)2", "note": "With shared crowding, 75 K. The precursor's own deposition leaves 0 K of rev-vdW-DF2's window if its carbon can also become graphite with no barrier. At 350 °C rev-vdW-DF2 favours solid C after Ni(acac)2, by 0.96 eV an atom; and Ni3N (which is unstable to its elements at 300 °C, and so stands for an impure film) after N2H4, by 0.10 eV an atom. The model keeps such atoms on top, for another dose to remove, so a real film may be less pure, or that solid. With no Hubbard U, rev-vdW-DF2 forms NiO from its elements with a static energy of -1.50 eV, 40% less in size than r²SCAN+rVV10's -2.51, so it may miss an oxide. The precursor's carbon has no sink in the model's main runs, so any that stays shuts the face, and limits the growth by assumption. A lack of deposition by the precursor alone, or a window's upper end, is therefore no sign that it's stable. In the other limit, if its carbon can also become graphite with no barrier, which may be too easy, the precursor alone first goes on depositing at 225 °C in rev-vdW-DF2. Only bare C atoms and chains become graphite, so any other fragments can jam the face, and delay that by over 100 K. Near or below the simulated amounts of N*, DFT's layers rebuild the face or react, so their saturation is unsure, and a real face may go on reacting.", "rev-vdW-DF2": 125.0, "r²SCAN+rVV10": 125.0, "optB88-vdW": 125.0, "RPBE": 0.0}, {"member": "Ni(dmap)2", "note": "With shared crowding, 0 K. At 325 °C rev-vdW-DF2 favours solid C after Ni(dmap)2, by 0.93 eV an atom; and Ni3N (which is unstable to its elements at 300 °C, and so stands for an impure film) after N2H4, by 0.11 eV an atom. The model keeps such atoms on top, for another dose to remove, so a real film may be less pure, or that solid. With no Hubbard U, rev-vdW-DF2 forms NiO from its elements with a static energy of -1.50 eV, 40% less in size than r²SCAN+rVV10's -2.51, so it may miss an oxide. The precursor's carbon has no sink in the model's main runs, so any that stays shuts the face, and limits the growth by assumption. A lack of deposition by the precursor alone, or a window's upper end, is therefore no sign that it's stable. In the other limit, if its carbon can also become graphite with no barrier, which may be too easy, the precursor alone first goes on depositing at 150 °C in rev-vdW-DF2. Only bare C atoms and chains become graphite, so any other fragments can jam the face, and delay that by over 100 K. Growth counts as self-limited at 300 to 325 °C in rev-vdW-DF2, but may not be saturated, since at up to 100 K less the deposit rises steeply with a longer dose. Near or below the simulated amounts of N*, DFT's layers rebuild the face or react, so their saturation is unsure, and a real face may go on reacting.", "r²SCAN+rVV10": 175.0, "optB88-vdW": 0.0, "RPBE": 0.0}, {"member": "Ni(iPr-dad)2", "note": "With shared crowding, 75 K. The precursor's own deposition leaves 0 K of rev-vdW-DF2's window if its carbon can also become graphite with no barrier. At 350 °C rev-vdW-DF2 favours solid C after Ni(iPr-dad)2, by 0.97 eV an atom; and Ni3N (which is unstable to its elements at 300 °C, and so stands for an impure film) after N2H4, by 0.10 eV an atom. The model keeps such atoms on top, for another dose to remove, so a real film may be less pure, or that solid. The precursor's carbon has no sink in the model's main runs, so any that stays shuts the face, and limits the growth by assumption. A lack of deposition by the precursor alone, or a window's upper end, is therefore no sign that it's stable. In the other limit, if its carbon can also become graphite with no barrier, which may be too easy, the precursor alone first goes on depositing at 200 °C in rev-vdW-DF2. Only bare C atoms and chains become graphite, so any other fragments can jam the face, and delay that by over 100 K. At 200 °C in rev-vdW-DF2 the cycles don't settle, but swing, and their mean is given. Such swings need the model's uniform layer, and may not be real. Near or below the simulated amounts of N*, DFT's layers rebuild the face or react, so their saturation is unsure, and a real face may go on reacting.", "rev-vdW-DF2": 125.0, "r²SCAN+rVV10": 125.0, "optB88-vdW": 125.0, "RPBE": 0.0}, {"member": "Ni(tmeda)Cl2", "note": "With shared crowding, 100 K. At 350 °C rev-vdW-DF2 favours solid Ni3N (which is unstable to its elements at 300 °C, and so stands for an impure film) after N2H4, by 0.10 eV an atom. The model keeps such atoms on top, for another dose to remove, so a real film may be less pure, or that solid. The precursor's carbon has no sink in the model's main runs, so any that stays shuts the face, and limits the growth by assumption. A lack of deposition by the precursor alone, or a window's upper end, is therefore no sign that it's stable. In the other limit, if its carbon can also become graphite with no barrier, which may be too easy, the precursor alone first goes on depositing at 500 °C in rev-vdW-DF2. Only bare C atoms and chains become graphite, so any other fragments can jam the face, and delay that by over 100 K. Each functional takes free Ni(tmeda)Cl2 at its own lowest spin, with 0 unpaired electrons in rev-vdW-DF2, but 2 in r²SCAN+rVV10 and 2 in RPBE. On the face they all began from rev-vdW-DF2's spin, so one that favours another may bind it too weakly, by up to several tenths of an eV. Near or below the simulated amounts of N*, DFT's layers rebuild the face or react, so their saturation is unsure, and a real face may go on reacting.", "rev-vdW-DF2": 125.0, "r²SCAN+rVV10": 100.0, "optB88-vdW": 100.0}, {"member": "NiCl2", "note": "With shared crowding, 125 K. At 325 °C rev-vdW-DF2 favours solid Ni3N (which is unstable to its elements at 300 °C, and so stands for an impure film) after N2H4, by 0.11 eV an atom. The model keeps such atoms on top, for another dose to remove, so a real film may be less pure, or that solid. For this halide the functionals may err downhill. rev-vdW-DF2's enthalpy of NiCl2(g) → Ni(s) + Cl2(g) at 25 °C is 0.29 eV, 63% under CCSD(T)'s 0.78 (which uses the metal's measured sublimation), and optB88-vdW's is near it. So their growth, above all by the precursor alone, may be false or begin too cold. In rev-vdW-DF2 NiCl2's dose is over 10,000 times its vapour pressure at 50 to 275 °C, so it would probably just condense there. The model doesn't let it, so any growth there may be false. Near or below the simulated amounts of N*, DFT's layers rebuild the face or react, so their saturation is unsure, and a real face may go on reacting.", "r²SCAN+rVV10": 175.0, "RPBE": 125.0}, {"member": "NiCp(NO)", "note": "With shared crowding, 0 K. The precursor's own deposition leaves 0 K of rev-vdW-DF2's window if its carbon can also become graphite with no barrier. At 350 °C rev-vdW-DF2 favours solid C after NiCp(NO), by 1.04 eV an atom; and Ni3N (which is unstable to its elements at 300 °C, and so stands for an impure film) after N2H4, by 0.10 eV an atom. The model keeps such atoms on top, for another dose to remove, so a real film may be less pure, or that solid. With no Hubbard U, rev-vdW-DF2 forms NiO from its elements with a static energy of -1.50 eV, 40% less in size than r²SCAN+rVV10's -2.51, so it may miss an oxide. The precursor's carbon has no sink in the model's main runs, so any that stays shuts the face, and limits the growth by assumption. A lack of deposition by the precursor alone, or a window's upper end, is therefore no sign that it's stable. In the other limit, if its carbon can also become graphite with no barrier, which may be too easy, the precursor alone first goes on depositing at 300 °C in rev-vdW-DF2. Only bare C atoms and chains become graphite, so any other fragments can jam the face, and delay that by over 100 K. Near or below the simulated amounts of N*, DFT's layers rebuild the face or react, so their saturation is unsure, and a real face may go on reacting.", "rev-vdW-DF2": 125.0, "optB88-vdW": 100.0, "RPBE": 100.0}, {"member": "NiCp2", "note": "With shared crowding, 0 K. The precursor's own deposition leaves 0 K of rev-vdW-DF2's window if its carbon can also become graphite with no barrier. At 350 °C rev-vdW-DF2 favours solid C after NiCp2, by 1.05 eV an atom; and Ni3N (which is unstable to its elements at 300 °C, and so stands for an impure film) after N2H4, by 0.10 eV an atom. The model keeps such atoms on top, for another dose to remove, so a real film may be less pure, or that solid. The precursor's carbon has no sink in the model's main runs, so any that stays shuts the face, and limits the growth by assumption. A lack of deposition by the precursor alone, or a window's upper end, is therefore no sign that it's stable. In the other limit, if its carbon can also become graphite with no barrier, which may be too easy, the precursor alone first goes on depositing at 275 °C in rev-vdW-DF2. Only bare C atoms and chains become graphite, so any other fragments can jam the face, and delay that by over 100 K. Near or below the simulated amounts of N*, DFT's layers rebuild the face or react, so their saturation is unsure, and a real face may go on reacting.", "rev-vdW-DF2": 125.0, "optB88-vdW": 100.0, "RPBE": 0.0}]}]}